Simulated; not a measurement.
{"material": "Fm-3m Na₂O(110) on Pbam Bi₂Al₄O₉(010)", "family": "junctions of semiconductors and insulators", "design": {"substrate": "Bi2Al4O9", "film": "Na2O", "fit": 1}, "method": "One abrupt interface between two stoichiometric slabs in vacuum, at 0 K, with the film strained to the substrate. Indices are on the axes of each space group's standard setting. Each crystal was relaxed beforehand in r²SCAN+rVV10 in VASP. The learned potential PET-MAD ranked its faces and endings, and with D3 chose the arrangement, and but for magnetic metals and some other magnets set the film's thinning and inner displacements and each slab's far face, which DFT holds as they are. r²SCAN+rVV10 in our DFT code (PAW, 480 eV, dipole correction) relaxed up to 6 Å on each side of the interface, and the same atoms of each slab alone, for up to three pairs of endings. The values are those of the pair with the highest work of separation less the cost of its two cuts, which is the potential's less what the bare slabs gain in DFT. Band edges are those of the unstrained bulk crystals in HSE06, plus any spin–orbit shift from r²SCAN in VASP, lined up by the atoms' potentials in each slab's middle, and followed to the interface along any field there.", "check_against_measurements": {"summary": "The valence offsets were compared with published measurements on 103 pairs, whatever face was measured, and the conduction offsets on 40, many of them derived from measured gaps. They were 0.91 and 0.93 eV off (root mean square). Half of the valence offsets were within 0.38 eV, but 19 missed by over 1 eV, and the worst by 3.9 eV. Sorted afterwards, those with a face that is said to be made neutral by a partly filled plane, or with a warning of a field, did no better than predicting no change, and those with a gap of over 6 eV were about 1.2 eV off. The work and the dipole are unchecked. About a fifth of the library was added after this comparison: most of its magnets, ordered alloys and semimetals, every crystal of over 24 atoms, and those with Pr, Nd or a noble gas.", "properties": {"valence offset": {"bar": "missed, with a mean error in a change of 0.92 eV, against a bar of 0.35 and 1.76 for predicting no change", "least_change_taken_as_resolved": "0.95 eV"}, "conduction offset": {"bar": "missed, with a mean error in a change of 0.70 eV, against a bar of 0.35 and 1.42 for predicting no change", "least_change_taken_as_resolved": "0.95 eV"}}}, "known_limit": "Our DFT code often warns that a k-mesh, which is shifted off Γ, lacks the crystal's symmetry. For 107 bulk crystals with that warning, the HSE06 gaps were within 0.1 eV of VASP's. Its effect on the slabs is untested.", "warnings": ["Only those faces of Bi₂Al₄O₉ that have small cells were tried, so it may have one of lower energy.", "Nothing tests how far the two crystals would react in time, or whether this interface could be grown. Other faces, endings or oxygen contents can give very different values."], "substrate": {"formula": "Bi2Al4O9", "space_group": "Pbam", "lattice_lengths_A": [7.695, 8.102, 5.677], "face": "(010)", "cells_in_the_ending": 1, "outer_planes_before_relaxing": "Bi, O₂ at 0.3 Å, Al at 1.4 Å, O₂ at 2.1 Å", "on_the_relaxed_bare_face": "each element's outermost atom lies at a depth of 0.0 Å for Bi, 0.3 Å for O and 1.5 Å for Al", "hse06_gap_eV": 3.86, "r2scan_rvv10_gap_without_spin_orbit_coupling_eV": 3.17, "spin_orbit_coupling_included": true, "bare_ionisation_energy_eV": 6.43, "bare_electron_affinity_eV": 2.57}, "film": {"formula": "Na2O", "space_group": "Fm-3m", "lattice_lengths_A": [5.461, 5.461, 5.461], "face": "(110)", "cells_in_the_ending": 1, "outer_planes_before_relaxing": "Na₂O, Na₂O at 1.9 Å", "on_the_relaxed_bare_face": "each element's outermost atom lies at a depth of 0.0 Å for Na and 0.2 Å for O", "note": "The lattice lengths are the unstrained crystal's, and the bare levels the strained film's.", "hse06_gap_eV": 3.59, "r2scan_rvv10_gap_without_spin_orbit_coupling_eV": 2.64, "spin_orbit_coupling_included": false, "bare_ionisation_energy_eV": 4.84, "bare_electron_affinity_eV": 1.25}, "fit": "2 cells of Na₂O(110) on 1 of Bi₂Al₄O₉(010), with [001] along [001], in 43.7 Å² and 135 atoms; the film is strained by +4.0% and −0.4% in the plane and −0.5% along its normal", "values": {"valence_offset_eV": 0.58, "conduction_offset_eV": 0.31, "work_of_separation_J_per_m2": 0.77, "shortest_distance_across_A": 2.18, "interface_dipole_eV": -1.01, "alignment": "staggered (type II), with the lower conduction edge in Bi₂Al₄O₉ and the higher valence edge in Na₂O"}, "standard_errors": {}, "definitions": {"valence_offset_eV": "The film's valence edge less the substrate's.", "conduction_offset_eV": "The film's conduction edge less the substrate's.", "work_of_separation_J_per_m2": "The energy to part the interface into two relaxed slabs, with the film still strained.", "shortest_distance_across_A": "The shortest distance between an atom of the substrate and one of the film.", "interface_dipole_eV": "How far joining raises the film's levels against the substrate's, from where a common vacuum level puts them."}, "search": ["the learned potential PET-MAD, with D3's dispersion, relaxed 32 placings, and has a work of separation of 0.85 J/m² for this one", "Bi₂Al₄O₉ ends, before relaxing and in one cell of its face, in Bi, O₂ at 0.3 Å, Al at 1.4 Å, O₂ at 2.1 Å", "Na₂O ends, before relaxing and in one cell of its face, in Na₂O, Na₂O at 1.9 Å"], "other_endings": [], "bonding": "shortest distance across 2.18 Å (O–Bi, the film's atom first); contacts within 1.17 times their covalent radii and 0.7 Å of both atoms' shortest: O–Bi 2.3 per nm² at 2.18 Å, Na–O 4.6 per nm² at 2.30–2.41 Å", "structure": {"cell_A": [[5.677, 0.0, 0.0], [0.0, 7.695, 0.0], [0.0, 0.0, 56.0]], "symbols": "Bi O O Al O O Al Al O O O Al Bi O O O O Bi Al O O Al Al O O O Al Bi O O O O Bi Al O O Al Al O O O Al Bi O O O O Bi Al O O Al Al O O O Al Bi O O O O Bi Al O O Al Al O O O Al O O Bi Na Na O Na Na O Na Na O Na Na O Na Na O Na Na O Na Na O Na Na O Na Na O Na Na O Na Na O Na Na O Na Na O Na Na O Na Na O Na Na O Na Na O Na Na O Na Na O Na Na O", "substrate_atoms": 75, "positions_from_the_learned_potential_A": [[5.57, 1.95, 7.58], [1.67, 2.85, 7.82], [4.44, 3.17, 8.75], [2.82, 2.62, 9.11], [2.89, 0.83, 9.4], [0.07, 0.73, 9.33], [4.26, 7.64, 10.27], [1.49, 7.62, 10.26], [2.35, 3.44, 10.58], [0.03, 6.53, 10.72], [2.86, 6.43, 10.64], [2.77, 4.88, 11.48], [0.13, 2.69, 11.47], [1.45, 0.92, 11.82], [4.27, 0.93, 11.81], [4.23, 4.78, 12.51], [1.39, 4.86, 12.6], [5.62, 6.42, 12.86], [2.87, 1.15, 12.89], [2.83, 2.78, 13.52], [0.0, 2.75, 13.65], [1.48, 3.85, 14.21], [4.2, 3.85, 14.21], [2.84, 0.0, 14.21], [0.0, 4.95, 14.76], [2.84, 4.91, 14.91], [2.84, 6.55, 15.52], [0.0, 1.28, 15.54], [1.42, 2.87, 15.88], [4.26, 2.87, 15.88], [4.26, 6.72, 16.59], [1.42, 6.72, 16.59], [0.0, 5.13, 16.92], [2.84, 2.7, 16.94], [2.84, 1.06, 17.55], [0.0, 1.1, 17.7], [4.2, 0.0, 18.26], [1.48, 0.0, 18.26], [2.84, 3.85, 18.26], [0.0, 6.59, 18.81], [2.84, 6.64, 18.96], [2.84, 4.99, 19.57], [0.0, 2.56, 19.6], [1.42, 0.97, 19.93], [4.26, 0.97, 19.93], [4.26, 4.82, 20.64], [1.42, 4.82, 20.64], [0.0, 6.41, 20.97], [2.84, 1.14, 21.0], [2.84, 2.79, 21.6], [0.0, 2.75, 21.75], [1.48, 3.85, 22.31], [4.2, 3.85, 22.31], [2.84, 0.0, 22.31], [0.01, 4.94, 22.89], [2.84, 4.89, 22.99], [2.86, 6.52, 23.58], [5.65, 1.33, 23.69], [1.42, 2.87, 23.98], [4.23, 2.91, 24.03], [4.25, 6.69, 24.66], [1.46, 6.71, 24.66], [0.07, 5.05, 25.07], [2.81, 2.8, 25.12], [2.86, 1.16, 25.83], [0.02, 1.12, 25.85], [4.25, 7.66, 26.2], [1.47, 7.68, 26.2], [2.61, 4.13, 26.22], [0.04, 6.67, 26.88], [2.86, 6.83, 27.19], [2.83, 5.07, 27.68], [4.32, 4.7, 28.53], [1.63, 4.86, 29.0], [5.66, 6.13, 29.12], [3.56, 1.95, 48.42], [0.97, 1.95, 48.42], [2.26, 3.88, 48.25], [0.83, 3.87, 46.46], [3.68, 3.87, 46.46], [5.1, 1.95, 46.55], [3.68, 1.95, 44.55], [0.85, 1.95, 44.55], [2.26, 3.87, 44.53], [0.84, 3.87, 42.64], [3.68, 3.87, 42.64], [5.1, 1.95, 42.64], [3.68, 1.95, 40.72], [0.84, 1.95, 40.72], [2.26, 3.87, 40.72], [0.84, 3.87, 38.8], [3.68, 3.87, 38.8], [5.1, 1.95, 38.8], [3.68, 1.95, 36.88], [0.84, 1.95, 36.88], [2.26, 3.87, 36.88], [0.83, 3.9, 35.01], [3.68, 3.88, 34.99], [5.1, 1.96, 35.02], [3.66, 2.06, 33.05], [0.81, 2.05, 33.16], [2.23, 3.86, 33.05], [0.88, 3.69, 30.94], [3.85, 3.75, 30.56], [5.11, 1.94, 31.34], [3.56, 5.8, 48.42], [0.97, 5.8, 48.42], [2.26, 0.03, 48.25], [0.83, 0.03, 46.46], [3.68, 0.03, 46.46], [5.1, 5.8, 46.55], [3.68, 5.8, 44.55], [0.85, 5.8, 44.55], [2.26, 0.03, 44.53], [0.84, 0.03, 42.64], [3.68, 0.03, 42.64], [5.1, 5.8, 42.64], [3.68, 5.8, 40.72], [0.84, 5.8, 40.72], [2.26, 0.03, 40.72], [0.84, 0.03, 38.8], [3.68, 0.03, 38.8], [5.1, 5.8, 38.8], [3.68, 5.8, 36.88], [0.84, 5.8, 36.88], [2.26, 0.03, 36.88], [0.85, 0.01, 34.95], [3.7, 0.01, 34.91], [5.11, 5.79, 34.95], [3.69, 5.66, 32.97], [0.9, 5.72, 33.04], [2.3, 0.01, 33.0], [0.81, 0.22, 31.35], [3.79, 0.11, 31.17], [5.18, 5.77, 31.24]], "relaxed_positions_A": [[5.57, 1.95, 7.58], [1.67, 2.85, 7.82], [4.44, 3.17, 8.75], [2.82, 2.62, 9.11], [2.89, 0.83, 9.4], [0.07, 0.73, 9.33], [4.26, 7.64, 10.27], [1.49, 7.62, 10.26], [2.35, 3.44, 10.58], [0.03, 6.53, 10.72], [2.86, 6.43, 10.64], [2.77, 4.88, 11.48], [0.13, 2.69, 11.47], [1.45, 0.92, 11.82], [4.27, 0.93, 11.81], [4.23, 4.78, 12.51], [1.39, 4.86, 12.6], [5.62, 6.42, 12.86], [2.87, 1.15, 12.89], [2.83, 2.78, 13.52], [0.0, 2.75, 13.65], [1.48, 3.85, 14.21], [4.2, 3.85, 14.21], [2.84, 0.0, 14.21], [0.0, 4.95, 14.76], [2.84, 4.91, 14.91], [2.84, 6.55, 15.52], [0.0, 1.28, 15.54], [1.42, 2.87, 15.88], [4.26, 2.87, 15.88], [4.26, 6.72, 16.59], [1.42, 6.72, 16.59], [0.0, 5.13, 16.92], [2.84, 2.7, 16.94], [2.84, 1.06, 17.55], [0.0, 1.1, 17.7], [4.2, 0.0, 18.26], [1.48, 0.0, 18.26], [2.84, 3.85, 18.26], [0.0, 6.59, 18.81], [2.84, 6.64, 18.96], [2.84, 4.99, 19.57], [0.0, 2.56, 19.6], [1.42, 0.97, 19.93], [4.26, 0.97, 19.93], [4.26, 4.82, 20.64], [1.42, 4.82, 20.64], [0.0, 6.41, 20.97], [2.84, 1.14, 21.0], [2.84, 2.79, 21.6], [0.0, 2.75, 21.75], [1.48, 3.85, 22.31], [4.2, 3.85, 22.31], [2.84, 0.0, 22.31], [0.01, 4.94, 22.89], [2.84, 4.89, 22.99], [2.86, 6.52, 23.58], [5.64, 1.33, 23.7], [1.42, 2.87, 23.98], [4.23, 2.91, 24.03], [4.25, 6.71, 24.66], [1.46, 6.72, 24.65], [0.07, 5.06, 25.07], [2.8, 2.8, 25.12], [2.86, 1.17, 25.83], [0.01, 1.13, 25.87], [4.25, 7.66, 26.21], [1.47, 7.68, 26.21], [2.58, 4.14, 26.21], [0.05, 6.66, 26.87], [2.86, 6.83, 27.18], [2.82, 5.07, 27.68], [4.33, 4.68, 28.5], [1.63, 4.87, 29.0], [5.65, 6.12, 29.12], [3.55, 1.96, 48.47], [0.97, 1.96, 48.46], [2.26, 3.88, 48.29], [0.83, 3.88, 46.5], [3.68, 3.88, 46.5], [5.1, 1.96, 46.59], [3.68, 1.96, 44.6], [0.85, 1.96, 44.6], [2.26, 3.88, 44.57], [0.84, 3.88, 42.69], [3.68, 3.88, 42.69], [5.1, 1.96, 42.69], [3.68, 1.96, 40.77], [0.84, 1.96, 40.77], [2.26, 3.88, 40.77], [0.84, 3.88, 38.84], [3.68, 3.88, 38.84], [5.1, 1.96, 38.84], [3.68, 1.96, 36.92], [0.84, 1.96, 36.92], [2.26, 3.88, 36.92], [0.83, 3.9, 35.03], [3.67, 3.89, 35.01], [5.1, 1.96, 35.04], [3.66, 2.07, 33.07], [0.82, 2.05, 33.18], [2.23, 3.87, 33.06], [0.9, 3.71, 30.99], [3.87, 3.72, 30.55], [5.11, 1.94, 31.36], [3.55, 5.8, 48.47], [0.97, 5.81, 48.46], [2.26, 0.04, 48.29], [0.83, 0.03, 46.5], [3.68, 0.03, 46.5], [5.1, 5.81, 46.59], [3.68, 5.81, 44.6], [0.85, 5.81, 44.6], [2.26, 0.03, 44.57], [0.84, 0.03, 42.69], [3.68, 0.03, 42.69], [5.1, 5.8, 42.69], [3.68, 5.8, 40.77], [0.84, 5.8, 40.77], [2.26, 0.03, 40.77], [0.84, 0.03, 38.84], [3.68, 0.03, 38.84], [5.1, 5.8, 38.84], [3.68, 5.8, 36.92], [0.84, 5.8, 36.92], [2.26, 0.03, 36.92], [0.85, 0.02, 34.99], [3.7, 0.02, 34.94], [5.11, 5.8, 34.97], [3.69, 5.66, 32.98], [0.9, 5.74, 33.06], [2.3, 0.02, 33.0], [0.82, 0.23, 31.33], [3.79, 0.12, 31.19], [5.19, 5.75, 31.22]], "largest_force_eV_per_A": 0.061}, "run_times": ["structure search with the learned potential PET-MAD and D3 (135 atoms): 613 s on 16 vCPUs (AMD EPYC).", "r²SCAN+rVV10 potentials and edges of a bulk crystal in our DFT code, 2 runs (3 to 30 atoms): 7 to 9 s each on 16 vCPUs (AMD EPYC).", "HSE06 band edges of a bulk crystal in our DFT code (30 atoms): 16 s on 60 vCPUs (AMD EPYC).", "HSE06 band edges of a bulk crystal in our DFT code (3 atoms): 6 s on 16 vCPUs (Intel Xeon).", "r²SCAN+rVV10 relaxation of a slab in our DFT code, 3 runs (60 to 135 atoms): 33 to 797 s each on 16 vCPUs (AMD EPYC, Intel Xeon).", "r²SCAN+rVV10 single point of a slab in our DFT code, 3 runs (60 to 135 atoms): 35 to 108 s each on 16 vCPUs (AMD EPYC, Intel Xeon)."]}